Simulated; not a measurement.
{"series": "Adsorption of the hydrogen halides on fluorinated bixbyite Y₂O₃(111), with 3.1 bridging F per nm²", "what_changes": "the halogen", "about": "These values are gathered from the members' own records, and the series may have further members that aren't given here. A pair of members is compared in the methods that have both. The methods disagree on it if two put it in opposite orders, each by more than any stated margin, and it's otherwise too close to tell if one is within that margin. Signs are counted likewise. A percentage is null where the mean size is within the margin. Agreement between methods doesn't show that they're right.", "quantities": [{"quantity": "adsorption energy, in eV", "methods_and_checks": ["Plane-wave PAW DFT, with one adsorbate in a periodic slab's cell. A learned potential proposed the poses, r²SCAN+rVV10 relaxed the best, and the other functionals took its lowest structure, which they relaxed again on metals and left as it was elsewhere, so another form may be lower in them. Each value is for the lowest structure found in which the adsorbate stays whole, counted from the clean slab and the free adsorbate, and is negative for binding. A member that reacted in every start, or in effect in its lowest structure, is missing. Reactions weren't searched for and no barrier was calculated, so a member with no remark on a lower product may be only metastable too. Members can also differ in their cell, as each one's coverage shows, and unlike surfaces in their slab's thickness and in how fully they're ended."], "members": [{"member": "HF", "note": "0.5 per nm²; F bonded to the surface's Y at 2.35 Å, hydrogen-bonded; the search also met a lower product of a reaction, at -2.40 eV in r²SCAN+rVV10; its class is unchecked against measurements", "r²SCAN+rVV10": -1.13, "rev-vdW-DF2": -1.02, "RPBE-D3": -0.93, "HSE06-D3": -1.12, "ωB97M-V": -1.03}, {"member": "HCl", "note": "0.5 per nm²; Cl partly bonded to the surface's Y at 3.35 Å; the search also met a lower product of a reaction, at -2.74 eV in r²SCAN+rVV10; its class is unchecked against measurements", "r²SCAN+rVV10": -0.38, "rev-vdW-DF2": -0.31, "RPBE-D3": -0.22, "HSE06-D3": -0.39, "ωB97M-V": -0.37}, {"member": "HBr", "note": "0.5 per nm²; Br bonded to the surface's Y at 3.35 Å; the search also met a lower product of a reaction, at -2.88 eV in r²SCAN+rVV10; its class is unchecked against measurements", "r²SCAN+rVV10": -0.46, "rev-vdW-DF2": -0.38, "RPBE-D3": -0.33, "HSE06-D3": -0.51, "ωB97M-V": -0.45}], "agreement": {"margin": 0.05, "all methods": {"on_each_member's_sign": {"agree": 3, "disagree": 0}, "on_each_pair's_order": {"agree": 3, "disagree": 0}}, "rev-vdW-DF2 against r²SCAN+rVV10": {"on_each_member's_sign": {"agree": 3, "disagree": 0}, "on_each_pair's_order": {"agree": 3, "disagree": 0}, "mean_difference": 0.0867, "mean_absolute_difference_as_percent_of_the_mean_size": 13.2, "mean_absolute_difference_in_changes_between_members_as_percent_of_their_mean_size": 5.3}, "RPBE-D3 against r²SCAN+rVV10": {"on_each_member's_sign": {"agree": 3, "disagree": 0}, "on_each_pair's_order": {"agree": 3, "disagree": 0}, "mean_difference": 0.163, "mean_absolute_difference_as_percent_of_the_mean_size": 24.9, "mean_absolute_difference_in_changes_between_members_as_percent_of_their_mean_size": 9.3}, "HSE06-D3 against r²SCAN+rVV10": {"on_each_member's_sign": {"agree": 3, "disagree": 0}, "on_each_pair's_order": {"agree": 3, "disagree": 0}, "mean_difference": -0.0167, "mean_absolute_difference_as_percent_of_the_mean_size": 3.6, "mean_absolute_difference_in_changes_between_members_as_percent_of_their_mean_size": 8.0}, "ωB97M-V against r²SCAN+rVV10": {"on_each_member's_sign": {"agree": 3, "disagree": 0}, "on_each_pair's_order": {"agree": 3, "disagree": 0}, "mean_difference": 0.04, "mean_absolute_difference_as_percent_of_the_mean_size": 6.1, "mean_absolute_difference_in_changes_between_members_as_percent_of_their_mean_size": 12.0}}}]}